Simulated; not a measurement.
{"material": "amorphous As₃₁Se₆₉", "family": "chalcogenide glasses", "design": {"Ge": 0, "As": 31, "Sb": 0, "Si": 0, "Ga": 0, "chalcogens": {"Se": 100}}, "nominal_atomic_percent": {"As": 31, "Se": 69.0}, "method": "One small cell of this glass, which a learned potential quenched from the melt. r²SCAN-D3 in the DFT code relaxed the atoms without spin, in a cell whose volume the potential had set, and HSE06 was run on the result. A gap lies between a cell's highest filled and lowest empty levels at Γ. The gap without tail states leaves about four orbitals per hundred atoms out of each band. The formation energy is from the elements' crystals, with no correction. The quench is many orders of magnitude faster than any real melt's, and the glass has no hydrogen or pores, so a deposited film may be denser or lighter. This composition may crystallise or unmix when it is really melted. In tests r²SCAN-D3 lowered the potential's resting cells by 20 to 75 meV/atom, so the potential's structures are approximate.", "check_against_measurements": "None of these values has been checked against measurements.", "atoms_in_the_cell": {"As": 24, "Se": 53}, "shows_crystalline_order": false, "formation_energy_ev_per_atom": -0.005, "r2scan_gap_ev": 0.934, "r2scan_gap_without_tail_states_ev": 1.652, "hse06_gap_ev": 1.429, "hse06_gap_without_tail_states_ev": 2.163, "relaxation": {"converged": true, "steps": 21, "energy_change_ev": -2.119, "largest_force_left_ev_per_angstrom": 0.056}, "structure_from_the_learned_potential": {"cubic_cell_side_angstrom": 13.293, "positions_angstrom": {"As": [[12.829, 10.053, 9.842], [9.015, 2.924, 5.377], [9.228, 10.062, 9.434], [7.648, 5.845, 11.667], [4.575, 7.156, 11.413], [2.608, 11.18, 8.289], [5.22, 1.227, 2.391], [10.257, 13.273, 4.354], [7.677, 12.261, 2.618], [11.674, 1.42, 11.037], [6.103, 10.443, 7.653], [2.952, 10.556, 2.651], [11.9, 8.946, 13.139], [2.339, 4.483, 11.881], [2.983, 3.449, 8.242], [10.445, 5.885, 0.764], [1.158, 11.939, 5.026], [2.02, 1.3, 10.855], [10.164, 6.159, 7.008], [10.945, 2.678, 6.97], [5.452, 1.999, 5.886], [2.546, 3.592, 4.576], [0.61, 4.84, 1.819], [9.531, 9.869, 5.665]], "Se": [[1.103, 8.466, 10.853], [11.092, 0.789, 2.206], [0.096, 4.194, 12.838], [3.258, 12.213, 6.209], [1.511, 9.655, 4.363], [4.41, 12.584, 12.55], [1.873, 12.709, 2.823], [4.07, 9.252, 8.182], [7.56, 8.644, 8.408], [7.224, 4.165, 0.094], [11.632, 5.021, 2.656], [8.126, 1.746, 10.759], [7.645, 1.584, 6.849], [0.388, 8.191, 1.316], [3.785, 1.288, 9.233], [5.699, 5.295, 10.37], [1.063, 2.696, 2.88], [8.966, 3.704, 9.728], [11.006, 7.925, 5.565], [7.223, 0.788, 1.109], [10.071, 11.324, 7.543], [9.802, 0.283, 10.008], [0.632, 6.551, 9.537], [6.269, 12.094, 9.469], [2.62, 6.239, 8.415], [3.436, 6.092, 13.293], [5.592, 10.902, 11.371], [5.081, 7.053, 5.087], [8.381, 5.176, 1.851], [13.183, 0.83, 9.307], [11.18, 3.784, 10.467], [1.627, 5.85, 4.76], [12.074, 1.1, 5.526], [7.421, 8.87, 2.993], [10.144, 8.249, 1.341], [8.26, 5.191, 5.816], [11.986, 4.742, 6.276], [5.688, 9.262, 4.551], [11.033, 8.45, 9.584], [2.021, 9.683, 0.551], [6.891, 10.417, 1.278], [6.061, 3.049, 3.774], [12.356, 11.312, 0.345], [6.564, 7.79, 12.616], [0.553, 10.052, 7.643], [10.323, 12.431, 0.718], [4.912, 4.109, 6.958], [11.121, 11.002, 4.231], [3.398, 6.723, 3.467], [3.342, 2.493, 12.732], [1.534, 2.567, 6.505], [2.237, 12.343, 11.723], [5.663, 12.657, 3.894]]}}, "structure_relaxed_by_dft": {"cubic_cell_side_angstrom": 13.293, "positions_angstrom": {"As": [[13.216, 9.196, 10.145], [9.086, 2.961, 4.94], [9.741, 10.355, 9.401], [7.659, 6.198, 11.508], [4.429, 7.129, 11.501], [2.794, 10.636, 8.739], [4.705, 1.101, 2.462], [10.42, 13.195, 4.238], [7.397, 12.405, 2.692], [11.635, 1.752, 10.769], [6.345, 10.699, 7.943], [2.86, 10.853, 2.838], [11.9, 8.999, 13.186], [2.598, 4.252, 12.185], [3.306, 3.496, 7.963], [10.507, 5.647, 0.67], [0.977, 11.63, 5.611], [1.82, 1.635, 10.948], [10.235, 6.195, 6.834], [10.938, 2.591, 6.658], [5.543, 1.902, 5.753], [2.64, 4.198, 4.66], [0.659, 5.226, 1.872], [9.948, 9.928, 5.777]], "Se": [[0.521, 7.007, 11.102], [11.066, 0.694, 2.041], [0.288, 4.17, 13.052], [2.761, 12.398, 7.112], [2.008, 9.628, 4.715], [3.637, 12.264, 12.701], [1.58, 12.813, 3.58], [4.553, 9.112, 8.008], [8.008, 8.971, 8.449], [7.33, 4.344, 13.013], [11.659, 5.204, 2.707], [8.062, 2.045, 10.362], [7.809, 1.538, 6.419], [13.135, 8.727, 1.927], [3.811, 1.813, 9.516], [5.745, 5.533, 10.211], [1.402, 3.166, 2.891], [8.877, 3.988, 9.288], [11.3, 7.923, 5.498], [6.524, 0.544, 0.955], [10.898, 11.32, 7.501], [9.792, 0.686, 9.629], [0.458, 5.646, 9.22], [6.154, 12.052, 9.936], [2.719, 5.772, 8.465], [3.791, 5.845, 0.18], [5.07, 10.765, 11.643], [5.225, 6.684, 4.459], [8.374, 5.155, 1.654], [13.163, 1.029, 9.128], [10.923, 4.142, 10.441], [1.493, 6.335, 4.869], [12.273, 1.261, 5.094], [7.73, 9.003, 3.247], [9.872, 8.044, 0.691], [8.459, 5.221, 5.423], [12.05, 4.709, 6.318], [6.05, 8.839, 4.883], [11.031, 8.314, 9.739], [1.746, 9.735, 0.981], [6.822, 10.364, 1.576], [5.752, 2.998, 3.633], [11.522, 11.357, 12.697], [6.398, 7.999, 12.565], [1.052, 9.113, 7.984], [9.908, 12.645, 0.513], [5.391, 4.045, 7.039], [11.271, 10.968, 4.006], [3.195, 6.887, 3.307], [3.49, 2.208, 12.972], [1.766, 2.65, 6.358], [1.678, 12.589, 11.387], [5.405, 12.679, 4.092]]}}, "run_times": ["a learned potential's quench at 0.5 K/ps in LAMMPS, 4 melts to a run, 4 runs (400 atoms): 4,259 to 4,380 s each on 4 vCPUs (Intel Xeon).", "a learned potential's quench of 6 small cells in LAMMPS (78 atoms): 221 s on 4 vCPUs (AMD EPYC).", "r²SCAN-D3 relaxation, 6 runs (77 to 83 atoms): 94 to 315 s each on 16 vCPUs (AMD EPYC, Intel Xeon).", "r²SCAN-D3 single point, 6 runs (77 to 83 atoms): 9 to 19 s each on 16 vCPUs (AMD EPYC, Intel Xeon).", "HSE06 single point, 6 runs (77 to 83 atoms): 28 to 68 s each on 16 vCPUs (AMD EPYC, Intel Xeon)."]}